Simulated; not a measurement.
{"material": "R3m Ga₃PO₇(11-20) on F-43m CdTe(110)", "family": "junctions of semiconductors and insulators", "design": {"substrate": "CdTe", "film": "Ga3PO7", "fit": 1}, "method": "One abrupt interface between two stoichiometric slabs in vacuum, at 0 K, with the film strained to the substrate. Indices are on the axes of each space group's standard setting. Each crystal was relaxed beforehand in r²SCAN+rVV10 in VASP. The learned potential PET-MAD ranked its faces and endings, and with D3 chose the arrangement, and but for magnetic metals and some other magnets set the film's thinning and inner displacements and each slab's far face, which DFT holds as they are. r²SCAN+rVV10 in our DFT code (PAW, 480 eV, dipole correction) relaxed up to 6 Å on each side of the interface, and the same atoms of each slab alone, for up to three pairs of endings. The values are those of the pair with the highest work of separation less the cost of its two cuts, which is the potential's less what the bare slabs gain in DFT. Band edges are those of the unstrained bulk crystals in HSE06, plus any spin–orbit shift from r²SCAN in VASP, lined up by the atoms' potentials in each slab's middle, and followed to the interface along any field there.", "check_against_measurements": {"summary": "The valence offsets were compared with published measurements on 103 pairs, whatever face was measured, and the conduction offsets on 40, many of them derived from measured gaps. They were 0.91 and 0.93 eV off (root mean square). Half of the valence offsets were within 0.38 eV, but 19 missed by over 1 eV, and the worst by 3.9 eV. Sorted afterwards, those with a face that is said to be made neutral by a partly filled plane, or with a warning of a field, did no better than predicting no change, and those with a gap of over 6 eV were about 1.2 eV off. The work and the dipole are unchecked. About a fifth of the library was added after this comparison: most of its magnets, ordered alloys and semimetals, every crystal of over 24 atoms, and those with Pr, Nd or a noble gas.", "properties": {"valence offset": {"bar": "missed, with a mean error in a change of 0.92 eV, against a bar of 0.35 and 1.76 for predicting no change", "least_change_taken_as_resolved": "0.95 eV"}, "conduction offset": {"bar": "missed, with a mean error in a change of 0.70 eV, against a bar of 0.35 and 1.42 for predicting no change", "least_change_taken_as_resolved": "0.95 eV"}}}, "known_limit": "Our DFT code often warns that a k-mesh, which is shifted off Γ, lacks the crystal's symmetry. For 107 bulk crystals with that warning, the HSE06 gaps were within 0.1 eV of VASP's. Its effect on the slabs is untested.", "warnings": ["Nothing tests how far the two crystals would react in time, or whether this interface could be grown. Other faces, endings or oxygen contents can give very different values."], "caution": "Some of these results are doubtful; see the notes after them.", "substrate": {"formula": "CdTe", "space_group": "F-43m", "lattice_lengths_A": [6.527, 6.527, 6.527], "face": "(110)", "cells_in_the_ending": 1, "outer_planes_before_relaxing": "CdTe, CdTe at 2.3 Å", "on_the_relaxed_bare_face": "each element's outermost atom lies at a depth of 0.0 Å for Te and 0.8 Å for Cd", "hse06_gap_eV": 1.29, "r2scan_rvv10_gap_without_spin_orbit_coupling_eV": 1.17, "spin_orbit_coupling_included": true, "bare_ionisation_energy_eV": 5.45, "bare_electron_affinity_eV": 4.16}, "film": {"formula": "Ga3PO7", "space_group": "R3m", "lattice_lengths_A": [7.89, 7.89, 6.735], "face": "(11-20)", "cells_in_the_ending": 1, "outer_planes_before_relaxing": "GaO₂, GaPO₃ at 1.5 Å, GaO₂ at 3.0 Å", "on_the_relaxed_bare_face": "each element's outermost atom lies at a depth of 0.0 Å for O, 0.4 Å for Ga and 1.8 Å for P", "note": "The lattice lengths are the unstrained crystal's, and the bare levels the strained film's.", "hse06_gap_eV": 5.47, "r2scan_rvv10_gap_without_spin_orbit_coupling_eV": 4.2, "spin_orbit_coupling_included": true, "bare_ionisation_energy_eV": 8.48, "bare_electron_affinity_eV": 3.02}, "fit": "3 cells of Ga₃PO₇(11-20) on 3 of CdTe(110), with [0001] along [001], in 90.4 Å² and 225 atoms; the film is strained by +1.3% and −3.1% in the plane and +1.2% along its normal", "values": {"valence_offset_eV": -2.64, "conduction_offset_eV": 1.53, "work_of_separation_J_per_m2": 0.92, "shortest_distance_across_A": 2.1, "interface_dipole_eV": 0.39, "alignment": "straddling (type I), with the lower conduction edge in CdTe and the higher valence edge in CdTe"}, "standard_errors": {}, "definitions": {"valence_offset_eV": "The film's valence edge less the substrate's.", "conduction_offset_eV": "The film's conduction edge less the substrate's.", "work_of_separation_J_per_m2": "The energy to part the interface into two relaxed slabs, with the film still strained.", "shortest_distance_across_A": "The shortest distance between an atom of the substrate and one of the film.", "interface_dipole_eV": "How far joining raises the film's levels against the substrate's, from where a common vacuum level puts them."}, "search": ["the learned potential PET-MAD, with D3's dispersion, relaxed 32 placings of 2 pairs of endings, and has a work of separation of 0.92 J/m² for this one", "CdTe ends, before relaxing and in one cell of its face, in CdTe, CdTe at 2.3 Å", "Ga₃PO₇ ends, before relaxing and in one cell of its face, in GaO₂, GaPO₃ at 1.5 Å, GaO₂ at 3.0 Å"], "other_endings": ["in the same DFT with Ga₃PO₇ ending in Ga, O₂ at 1.0 Å, GaPO₃ at 2.4 Å, which ranks 0.39 J/m² behind: valence offset −3.04 eV, conduction offset +1.14 eV, dipole −0.10 eV and work of separation 1.08 J/m², with a bare ionisation energy of 8.38 eV for Ga₃PO₇ and O–Cd nearest across (its joined cell's furthest atom, of Cd, moved 3.20 Å; less sure, for a rearranged joined cell, a rearranged bare slab and the start of a reaction or of mixing)"], "bonding": "shortest distance across 2.10 Å (O–Cd, the film's atom first); contacts within 1.17 times their covalent radii and 0.7 Å of both atoms' shortest: O–Cd 5.5 per nm² at 2.10–2.26 Å, Ga–Te 3.3 per nm² at 2.48–2.65 Å", "structure": {"cell_A": [[0.0, 6.527, 0.0], [-13.846, 0.0, 0.0], [0.0, 0.0, 56.0]], "symbols": "Cd Te Cd Te Cd Te Cd Te Cd Te Cd Te Cd Te Cd Te Cd Te Cd Te Cd Te Cd Te Cd Te Cd Te Cd Te Cd Te Cd Te Cd Te Cd Te Cd Te Cd Te Cd Te Cd Te Cd Te Cd Te Cd Te Cd Te Cd Te Cd Te Cd Te Ga O O Ga P O O O O O Ga Ga O O Ga P O O O O O Ga Ga O O Ga P O O O O O Ga Ga O O Ga P O O O O O Ga Ga O O Ga P O O O O O Ga Ga O O Ga P O O O O O Ga Ga O O Ga P O O O O O Ga Ga O O Ga P O O O O O Ga Ga O O Ga P O O O O O Ga Ga O O Ga P O O O O O Ga Ga O O Ga P O O O O O Ga Ga O O Ga P O O O O O Ga Ga O O Ga P O O O O O Ga Ga O O Ga P O O O O O Ga Ga O O Ga P O O O O O Ga", "substrate_atoms": 60, "positions_from_the_learned_potential_A": [[-6.93, 3.73, 7.9], [-9.23, 5.04, 7.1], [-9.23, 6.46, 9.52], [-6.93, 1.58, 9.64], [-6.92, 3.26, 11.91], [-9.23, 4.9, 11.91], [-9.23, 6.53, 14.21], [-6.92, 1.63, 14.21], [-6.92, 3.26, 16.52], [-9.23, 4.9, 16.52], [-9.23, 0.0, 18.83], [-6.92, 1.63, 18.83], [-6.92, 3.26, 21.14], [-9.23, 4.9, 21.14], [-9.23, 0.0, 23.44], [-6.92, 1.63, 23.44], [-6.87, 3.26, 25.79], [-9.29, 4.73, 25.71], [-9.3, 5.26, 28.36], [-6.83, 1.02, 27.61], [-2.31, 3.73, 7.9], [-4.62, 5.04, 7.1], [-4.62, 6.46, 9.52], [-2.31, 1.58, 9.64], [-2.31, 3.26, 11.91], [-4.62, 4.9, 11.91], [-4.62, 6.53, 14.21], [-2.31, 1.63, 14.21], [-2.31, 3.26, 16.52], [-4.62, 4.9, 16.52], [-4.62, 0.0, 18.83], [-2.31, 1.63, 18.83], [-2.31, 3.26, 21.14], [-4.62, 4.9, 21.14], [-4.62, 0.0, 23.44], [-2.31, 1.63, 23.44], [-2.22, 3.46, 25.53], [-4.59, 4.89, 25.71], [-4.34, 6.34, 28.2], [-2.44, 1.89, 27.86], [-11.54, 3.73, 7.9], [-0.0, 5.04, 7.1], [-0.0, 6.46, 9.52], [-11.54, 1.58, 9.64], [-11.54, 3.26, 11.91], [0.0, 4.9, 11.91], [-13.85, 6.53, 14.21], [-11.54, 1.63, 14.21], [-11.54, 3.26, 16.52], [-13.85, 4.9, 16.52], [0.0, 0.0, 18.83], [-11.54, 1.63, 18.83], [-11.54, 3.26, 21.14], [0.0, 4.9, 21.14], [0.0, 0.0, 23.44], [-11.54, 1.63, 23.44], [-11.79, 3.34, 25.68], [-0.04, 5.16, 25.91], [-13.81, 0.54, 28.27], [-11.17, 1.61, 27.79], [-12.63, 1.45, 48.5], [-4.87, 4.46, 48.9], [-8.32, 4.0, 48.52], [-5.37, 5.01, 47.22], [-8.08, 3.33, 47.13], [-8.19, 1.81, 47.25], [-11.23, 2.0, 47.46], [-6.69, 3.73, 46.67], [-9.18, 3.69, 46.13], [-4.36, 4.26, 45.83], [-11.88, 2.84, 45.83], [-9.67, 5.0, 44.87], [-6.77, 2.06, 44.74], [-6.57, 5.89, 44.66], [-7.68, 2.83, 43.34], [-5.9, 5.54, 43.34], [-5.9, 3.97, 43.34], [-8.78, 4.32, 43.34], [-9.04, 1.54, 43.34], [-6.66, 5.92, 42.09], [-6.78, 2.16, 41.82], [-9.63, 5.01, 41.8], [-11.94, 2.83, 40.88], [-4.47, 4.34, 40.87], [-8.96, 3.74, 40.61], [-5.37, 5.0, 39.34], [-8.21, 3.36, 39.35], [-8.21, 1.79, 39.35], [-11.09, 2.15, 39.35], [-6.73, 3.72, 39.35], [-8.97, 3.74, 38.09], [-4.47, 4.34, 37.82], [-11.93, 2.83, 37.81], [-9.63, 5.01, 36.89], [-6.78, 2.16, 36.87], [-6.65, 5.91, 36.62], [-7.68, 2.83, 35.35], [-5.9, 5.54, 35.36], [-5.9, 3.97, 35.35], [-8.78, 4.32, 35.35], [-9.04, 1.54, 35.35], [-6.64, 5.92, 34.08], [-6.81, 2.24, 33.8], [-9.61, 5.03, 33.84], [-11.93, 2.86, 32.96], [-4.51, 4.23, 32.74], [-9.02, 3.95, 32.44], [-5.37, 5.07, 31.26], [-8.33, 3.54, 31.16], [-8.14, 1.98, 31.36], [-11.01, 2.13, 31.48], [-6.92, 4.06, 30.99], [-9.15, 3.7, 29.89], [-4.58, 4.65, 29.57], [-12.01, 2.6, 30.0], [-3.4, 3.63, 48.5], [-9.48, 0.11, 48.9], [-12.93, 6.17, 48.52], [-9.99, 0.66, 47.22], [-12.7, 5.51, 47.13], [-12.8, 3.98, 47.25], [-2.0, 4.17, 47.46], [-11.31, 5.91, 46.67], [-13.8, 5.87, 46.13], [-8.97, 6.44, 45.83], [-2.65, 5.01, 45.83], [-0.44, 0.65, 44.87], [-11.38, 4.23, 44.74], [-11.19, 1.54, 44.66], [-12.3, 5.0, 43.34], [-10.52, 1.19, 43.34], [-10.52, 6.14, 43.34], [-13.4, 6.5, 43.34], [-13.66, 3.72, 43.34], [-11.27, 1.57, 42.09], [-11.39, 4.34, 41.82], [-0.4, 0.66, 41.8], [-2.7, 5.01, 40.88], [-9.09, 6.51, 40.87], [-13.57, 5.91, 40.61], [-9.99, 0.65, 39.34], [-12.82, 5.54, 39.35], [-12.82, 3.97, 39.35], [-1.86, 4.32, 39.35], [-11.35, 5.89, 39.35], [-13.58, 5.92, 38.09], [-9.09, 6.52, 37.82], [-2.7, 5.01, 37.81], [-0.4, 0.66, 36.89], [-11.39, 4.34, 36.87], [-11.27, 1.56, 36.62], [-12.3, 5.0, 35.35], [-10.52, 1.19, 35.36], [-10.52, 6.14, 35.35], [-13.4, 6.5, 35.35], [-13.66, 3.72, 35.35], [-11.23, 1.57, 34.09], [-11.4, 4.4, 33.81], [-0.43, 0.57, 33.79], [-2.72, 4.93, 32.8], [-9.09, 0.06, 32.93], [-13.73, 5.88, 32.42], [-10.07, 0.56, 31.44], [-12.96, 5.48, 31.17], [-12.74, 3.92, 31.34], [-2.04, 4.0, 31.22], [-11.54, 6.03, 31.1], [-13.71, 5.61, 29.87], [-9.08, 0.05, 29.99], [-3.25, 3.43, 29.87], [-8.02, 5.8, 48.5], [-0.25, 2.28, 48.9], [-3.7, 1.82, 48.52], [-0.75, 2.83, 47.22], [-3.47, 1.16, 47.13], [-3.57, 6.16, 47.25], [-6.61, 6.35, 47.46], [-2.08, 1.56, 46.67], [-4.57, 1.52, 46.13], [-13.59, 2.09, 45.83], [-7.26, 0.66, 45.83], [-5.05, 2.82, 44.87], [-2.15, 6.41, 44.74], [-1.95, 3.72, 44.66], [-3.06, 0.65, 43.34], [-1.29, 3.36, 43.34], [-1.29, 1.79, 43.34], [-4.17, 2.15, 43.34], [-4.43, 5.89, 43.34], [-2.04, 3.74, 42.09], [-2.16, 6.52, 41.82], [-5.01, 2.83, 41.8], [-7.32, 0.66, 40.88], [-13.7, 2.16, 40.87], [-4.34, 1.56, 40.61], [-0.76, 2.83, 39.34], [-3.59, 1.19, 39.35], [-3.59, 6.14, 39.35], [-6.47, 6.5, 39.35], [-2.12, 1.54, 39.35], [-4.35, 1.57, 38.09], [-13.7, 2.16, 37.82], [-7.32, 0.66, 37.81], [-5.01, 2.83, 36.89], [-2.16, 6.51, 36.87], [-2.03, 3.74, 36.62], [-3.06, 0.65, 35.35], [-1.29, 3.36, 35.36], [-1.29, 1.79, 35.35], [-4.17, 2.15, 35.35], [-4.43, 5.89, 35.35], [-2.01, 3.71, 34.05], [-2.15, 6.37, 33.89], [-5.02, 2.84, 33.85], [-7.31, 0.7, 32.93], [-13.65, 2.12, 32.95], [-4.27, 1.38, 32.97], [-0.75, 2.67, 31.44], [-3.54, 1.12, 31.67], [-3.65, 6.13, 31.42], [-6.4, 0.13, 31.37], [-2.04, 1.35, 31.7], [-4.2, 1.94, 30.54], [-13.74, 2.04, 29.96], [-7.43, 0.87, 30.02]], "relaxed_positions_A": [[-6.93, 3.73, 7.9], [-9.23, 5.04, 7.1], [-9.23, 6.46, 9.52], [-6.93, 1.58, 9.64], [-6.92, 3.26, 11.91], [-9.23, 4.9, 11.91], [-9.23, 6.53, 14.21], [-6.92, 1.63, 14.21], [-6.92, 3.26, 16.52], [-9.23, 4.9, 16.52], [-9.23, 0.0, 18.83], [-6.92, 1.63, 18.83], [-6.92, 3.26, 21.14], [-9.23, 4.9, 21.14], [-9.23, 0.0, 23.44], [-6.92, 1.63, 23.44], [-6.87, 3.26, 25.78], [-9.29, 4.73, 25.7], [-9.31, 5.25, 28.36], [-6.82, 1.04, 27.61], [-2.31, 3.73, 7.9], [-4.62, 5.04, 7.1], [-4.62, 6.46, 9.52], [-2.31, 1.58, 9.64], [-2.31, 3.26, 11.91], [-4.62, 4.9, 11.91], [-4.62, 6.53, 14.21], [-2.31, 1.63, 14.21], [-2.31, 3.26, 16.52], [-4.62, 4.9, 16.52], [-4.62, 0.0, 18.83], [-2.31, 1.63, 18.83], [-2.31, 3.26, 21.14], [-4.62, 4.9, 21.14], [-4.62, 0.0, 23.44], [-2.31, 1.63, 23.44], [-2.21, 3.45, 25.54], [-4.58, 4.87, 25.7], [-4.34, 6.33, 28.17], [-2.43, 1.88, 27.87], [-11.54, 3.73, 7.9], [-0.0, 5.04, 7.1], [-0.0, 6.46, 9.52], [-11.54, 1.58, 9.64], [-11.54, 3.26, 11.91], [0.0, 4.9, 11.91], [-13.85, 6.53, 14.21], [-11.54, 1.63, 14.21], [-11.54, 3.26, 16.52], [-13.85, 4.9, 16.52], [0.0, 0.0, 18.83], [-11.54, 1.63, 18.83], [-11.54, 3.26, 21.14], [0.0, 4.9, 21.14], [0.0, 0.0, 23.44], [-11.54, 1.63, 23.44], [-11.8, 3.34, 25.68], [-0.04, 5.16, 25.92], [-13.79, 0.55, 28.28], [-11.15, 1.63, 27.8], [-12.64, 1.45, 48.5], [-4.87, 4.46, 48.9], [-8.32, 4.0, 48.52], [-5.38, 5.01, 47.22], [-8.09, 3.33, 47.13], [-8.19, 1.81, 47.25], [-11.24, 1.99, 47.47], [-6.7, 3.73, 46.67], [-9.19, 3.69, 46.13], [-4.36, 4.26, 45.83], [-11.89, 2.84, 45.83], [-9.68, 5.0, 44.88], [-6.77, 2.06, 44.74], [-6.58, 5.89, 44.66], [-7.69, 2.83, 43.34], [-5.91, 5.54, 43.34], [-5.91, 3.97, 43.34], [-8.79, 4.32, 43.34], [-9.05, 1.54, 43.34], [-6.67, 5.92, 42.09], [-6.79, 2.16, 41.82], [-9.63, 5.01, 41.8], [-11.94, 2.83, 40.88], [-4.48, 4.34, 40.87], [-8.96, 3.74, 40.61], [-5.38, 5.0, 39.35], [-8.22, 3.36, 39.35], [-8.22, 1.79, 39.35], [-11.09, 2.15, 39.35], [-6.74, 3.72, 39.35], [-8.97, 3.74, 38.1], [-4.48, 4.34, 37.82], [-11.94, 2.83, 37.81], [-9.63, 5.01, 36.89], [-6.79, 2.16, 36.87], [-6.66, 5.91, 36.62], [-7.69, 2.83, 35.35], [-5.91, 5.54, 35.36], [-5.91, 3.97, 35.35], [-8.79, 4.32, 35.35], [-9.05, 1.54, 35.35], [-6.65, 5.92, 34.08], [-6.82, 2.23, 33.8], [-9.62, 5.03, 33.83], [-11.94, 2.86, 32.95], [-4.52, 4.23, 32.75], [-9.0, 3.92, 32.48], [-5.37, 5.07, 31.26], [-8.32, 3.52, 31.18], [-8.15, 1.96, 31.37], [-11.01, 2.13, 31.48], [-6.9, 4.02, 31.03], [-9.15, 3.71, 29.93], [-4.59, 4.64, 29.57], [-12.01, 2.61, 30.0], [-3.41, 3.62, 48.5], [-9.49, 0.11, 48.9], [-12.94, 6.17, 48.52], [-9.99, 0.65, 47.22], [-12.7, 5.51, 47.13], [-12.81, 3.98, 47.25], [-2.01, 4.17, 47.47], [-11.32, 5.91, 46.67], [-13.81, 5.87, 46.13], [-8.98, 6.44, 45.83], [-2.66, 5.01, 45.83], [-0.44, 0.64, 44.88], [-11.39, 4.23, 44.74], [-11.19, 1.54, 44.66], [-12.3, 5.0, 43.34], [-10.52, 1.19, 43.34], [-10.52, 6.14, 43.34], [-13.4, 6.5, 43.34], [-13.66, 3.72, 43.34], [-11.28, 1.57, 42.09], [-11.4, 4.34, 41.82], [-0.4, 0.66, 41.8], [-2.71, 5.01, 40.88], [-9.09, 6.51, 40.87], [-13.58, 5.91, 40.61], [-9.99, 0.65, 39.35], [-12.83, 5.54, 39.35], [-12.83, 3.97, 39.35], [-1.86, 4.32, 39.35], [-11.36, 5.89, 39.35], [-13.59, 5.92, 38.1], [-9.09, 6.51, 37.82], [-2.71, 5.01, 37.81], [-0.4, 0.66, 36.89], [-11.4, 4.34, 36.87], [-11.27, 1.56, 36.62], [-12.3, 5.0, 35.35], [-10.52, 1.19, 35.36], [-10.52, 6.14, 35.35], [-13.4, 6.5, 35.35], [-13.66, 3.72, 35.35], [-11.25, 1.57, 34.09], [-11.4, 4.39, 33.81], [-0.43, 0.57, 33.78], [-2.73, 4.94, 32.8], [-9.1, 0.05, 32.93], [-13.72, 5.87, 32.44], [-10.06, 0.56, 31.43], [-12.96, 5.48, 31.18], [-12.75, 3.92, 31.35], [-2.05, 4.0, 31.23], [-11.54, 6.02, 31.12], [-13.7, 5.62, 29.88], [-9.07, 0.04, 29.98], [-3.25, 3.43, 29.86], [-8.02, 5.8, 48.5], [-0.26, 2.28, 48.9], [-3.71, 1.82, 48.52], [-0.76, 2.83, 47.22], [-3.47, 1.15, 47.13], [-3.58, 6.16, 47.25], [-6.62, 6.35, 47.47], [-2.08, 1.56, 46.67], [-4.57, 1.51, 46.13], [-13.6, 2.09, 45.83], [-7.27, 0.66, 45.83], [-5.06, 2.82, 44.88], [-2.16, 6.41, 44.74], [-1.96, 3.71, 44.66], [-3.07, 0.65, 43.34], [-1.29, 3.36, 43.34], [-1.29, 1.79, 43.34], [-4.17, 2.15, 43.34], [-4.43, 5.89, 43.34], [-2.05, 3.74, 42.09], [-2.17, 6.51, 41.82], [-5.02, 2.83, 41.8], [-7.33, 0.66, 40.88], [-13.71, 2.16, 40.87], [-4.35, 1.56, 40.61], [-0.76, 2.83, 39.35], [-3.6, 1.19, 39.35], [-3.6, 6.14, 39.35], [-6.48, 6.5, 39.35], [-2.13, 1.54, 39.35], [-4.36, 1.57, 38.1], [-13.71, 2.16, 37.82], [-7.33, 0.66, 37.81], [-5.02, 2.83, 36.89], [-2.17, 6.51, 36.87], [-2.04, 3.74, 36.62], [-3.07, 0.65, 35.35], [-1.29, 3.36, 35.36], [-1.29, 1.79, 35.35], [-4.17, 2.15, 35.35], [-4.43, 5.89, 35.35], [-2.02, 3.72, 34.06], [-2.15, 6.37, 33.9], [-5.03, 2.83, 33.84], [-7.32, 0.69, 32.93], [-13.66, 2.13, 32.96], [-4.28, 1.37, 32.97], [-0.75, 2.67, 31.44], [-3.54, 1.13, 31.67], [-3.65, 6.14, 31.42], [-6.4, 0.11, 31.38], [-2.04, 1.36, 31.71], [-4.2, 1.95, 30.55], [-13.73, 2.04, 29.96], [-7.43, 0.87, 30.01]], "largest_force_eV_per_A": 0.045}, "notes_on_the_results": {"warnings": ["The joined cell has rearranged, moving an atom of Cd in CdTe by 1.3 Å and an atom of Ga in Ga₃PO₇ by 1.7 Å, and another search could end elsewhere.", "Alone, the slab of Ga₃PO₇ has rearranged, moving an atom of Ga by 1.6 Å. Its bare levels are that slab's, and the work is measured against it."]}, "run_times": ["structure search with the learned potential PET-MAD and D3 (225 atoms): 1,302 s on 16 vCPUs (AMD EPYC).", "r²SCAN+rVV10 potentials and edges of a bulk crystal in our DFT code, 2 runs (2 to 11 atoms): 4 to 20 s each on 16 vCPUs (AMD EPYC).", "HSE06 band edges of a bulk crystal in our DFT code, 2 runs (2 to 11 atoms): 9 to 11 s each on 16 vCPUs (AMD EPYC).", "r²SCAN+rVV10 relaxation of a slab in our DFT code, 5 runs (60 to 225 atoms): 89 to 1,375 s each on 16 vCPUs (AMD EPYC, Intel Xeon).", "r²SCAN+rVV10 single point of a slab in our DFT code, 5 runs (60 to 225 atoms): 50 to 534 s each on 16 vCPUs (AMD EPYC, Intel Xeon)."]}